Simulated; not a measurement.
{"formula": "KRaCuF6", "space_group": "P312", "property": "band gap", "method": {"name": "HSE06, without phonons or spin–orbit coupling, but for the values that name the coupling", "program": "dft", "known_error": "In our tests on 44 magnetic insulators of 3d metals, HSE06 missed the measured gap, mostly an edge of absorption, by 0.7 eV on average, and was usually too wide."}, "notes": ["Whether the gap is direct is judged in the zone of the magnetic cell, which is twice as large as the crystal's primitive cell and folds its bands.", "Excitations within a partly filled d shell can absorb light far below this gap.", "That is with the moments along c, and is only an estimate, since a magnet's band edges may be other states in the two methods.", "The remaining notes are on the crystal's structure and ground state.", "Nearly all the compounds of Ra from which the hull is built are copies of like elements' compounds, so a missing competing phase is likelier than usual.", "r²SCAN can choose the wrong magnetic order, or give one to a crystal that really has none."], "structure": {"cell": {"a": 5.979, "c": 5.317}, "sites": [["K", "1a", 0, 0, 0], ["Ra", "1d", "1/3", "2/3", 0.5], ["Cu", "1e", "2/3", "1/3", 0], ["F", "6l", 0.4125, 0.0686, 0.2067]], "relaxed_in": "r²SCAN", "starting_structure": "a guess, made by putting other elements into a known structure and scaling its cell"}, "values": {"band_gap_eV": 4.28, "gap_type": "direct", "least_direct_gap_eV": 4.28, "band_gap_with_spin_orbit_eV": 4.2}, "ground_state": {"method": "r²SCAN", "program": "dft", "energy_above_hull_meV_per_atom": 63, "band_gap_eV": 2.32, "band_gap_with_spin_orbit_eV": 2.23, "magnetic_order": "antiferromagnetic"}, "notes_on_the_results": {"notes": ["The gap with spin–orbit coupling is HSE06's, less the 0.08 eV that the coupling takes from the gap in r²SCAN on this structure."]}, "run_times": {"this_property": ["HSE06 single point with band energies (18 atoms, 18 k-points, bands at 4 k-points, spin-polarised): 30 s on 32 vCPUs (AMD EPYC)."]}}